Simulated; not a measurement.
{"series": "Wet etching by peracetic acid with HF, as an oxidant, with 3 further water molecules: A bond on an edge of a ten-atom cage cut from silicon and capped with H, as on a (100) face", "what_changes": "the centre's groups", "about": "These values are gathered from the members' own records, and the series may have further members that aren't given here. A pair of members is compared in the methods that have both. The methods disagree on it if two put it in opposite orders, each by more than any stated margin, and it's otherwise too close to tell if one is within that margin. Signs are counted likewise. A percentage is null where the mean size is within the margin. Agreement between methods doesn't show that they're right.", "quantities": [{"quantity": "the free-energy barrier at 25 °C, in kJ/mol, as the largest rise from the separate reactants, their complex or an intermediate", "methods_and_checks": ["Each cluster is a free molecule, whose name gives the bond that breaks after a dash, or as atoms 1 and 2 of its SMILES, and one step's rate isn't a film's etch rate. The functionals' values are def2-TZVPD single points by PySCF 2.15.1, in SMD water unless another continuum is named, on B3LYP-D4's structures, which a learned potential proposed, and with B3LYP-D4's vibrations. Any CCSD(T) is Psi4 1.11's DLPNO, with MP2's correction to the basis limit and ωB97M-V's solvation. The separate reactants are the cluster alone, and the etchant with its waters, each at 1 mol/L but for water, which is pure. Every method's barrier is along the path whose top is the lowest found by ωB97M-V, though it may start from a minimum beside that path, and every method's highest free energy is on that same path, which needn't be the lowest by the other methods. These calculations missed their check against measurements. ωB97M-V's barriers are 13 kJ/mol (17%) off on average for molecules in water, and order 49 of 53 clearly different pairs rightly, but its differences are about as far off as the measured ones are large. Against films' etch rates it's 27 kJ/mol (30%) off for Si, Ge and their compounds, and 44 (54%) too low for metals' oxides. It orders only 24 of 35 clear pairs of films rightly, and wrongly makes nitride faster than silica in dilute HF, and Ge slower than Si in H₂O₂.", "In our oxidations by peroxides, ωB97M-V is on average 14 kJ/mol (about 12% of the barrier) above CCSD(T) at 100 highest saddles whose O–O is over 1.7 Å, by up to 49, but on average level with it at 292 shorter ones. So a barrier with a long O–O is probably too high, and its choice between two mechanisms with unlike O–O lengths is unreliable.", "The products' complex is the lowest oxidised form that was found, which may lie further steps beyond the last saddle.", "The etchant's parts start together, and the cost of bringing them together from a dilute bath is left out."], "members": [{"member": "SiH₂–Si on an edge of a ten-atom cage cut from silicon and capped with H, as on a (100) face", "note": "Oxidation in several steps. Its zero leaves out the coming together of C₂H₄O₃ and HF from a dilute bath, whose free energy is +7 kJ/mol by ωB97M-V at 1 mol/L, from three waters round each.", "ωB97M-V": 120.8, "PBE0-D3(BJ)": 111.0, "LC-ωPBE-D3(BJ)": 142.2, "ωB97M-V in C-PCM": 133.3}, {"member": "SiH(OH)–Si on an edge of a ten-atom cage cut from silicon and capped with H, as on a (100) face", "note": "Oxidation in several steps. Its zero leaves out the coming together of C₂H₄O₃ and HF from a dilute bath, whose free energy is +7 kJ/mol by ωB97M-V at 1 mol/L, from three waters round each.", "ωB97M-V": 72.4, "PBE0-D3(BJ)": 70.9, "LC-ωPBE-D3(BJ)": 84.7, "ωB97M-V in C-PCM": 86.2}, {"member": "SiHF–Si on an edge of a ten-atom cage cut from silicon and capped with H, as on a (100) face", "note": "Oxidation in several steps. Its zero leaves out the coming together of C₂H₄O₃ and HF from a dilute bath, whose free energy is +7 kJ/mol by ωB97M-V at 1 mol/L, from three waters round each.", "ωB97M-V": 71.7, "PBE0-D3(BJ)": 65.6, "r²SCAN-D4": 41.4, "LC-ωPBE-D3(BJ)": 89.4, "ωB97M-V in C-PCM": 84.0}, {"member": "Si(OH)F–Si on an edge of a ten-atom cage cut from silicon and capped with H, as on a (100) face", "note": "Oxidation in several steps. Its zero leaves out the coming together of C₂H₄O₃ and HF from a dilute bath, whose free energy is +7 kJ/mol by ωB97M-V at 1 mol/L, from three waters round each.", "ωB97M-V": 61.1, "PBE0-D3(BJ)": 51.5, "r²SCAN-D4": 36.6, "LC-ωPBE-D3(BJ)": 76.2, "ωB97M-V in C-PCM": 66.9}, {"member": "SiF₂–Si on an edge of a ten-atom cage cut from silicon and capped with H, as on a (100) face", "note": "Oxidation in several steps. Its zero leaves out the coming together of C₂H₄O₃ and HF from a dilute bath, whose free energy is +7 kJ/mol by ωB97M-V at 1 mol/L, from three waters round each.", "ωB97M-V": 57.8, "PBE0-D3(BJ)": 49.1, "r²SCAN-D4": 36.1, "LC-ωPBE-D3(BJ)": 72.3, "ωB97M-V in C-PCM": 70.2}]}, {"quantity": "the path's highest free energy above the separate reactants at 25 °C, in kJ/mol", "methods_and_checks": ["Each cluster is a free molecule, whose name gives the bond that breaks after a dash, or as atoms 1 and 2 of its SMILES, and one step's rate isn't a film's etch rate. The functionals' values are def2-TZVPD single points by PySCF 2.15.1, in SMD water unless another continuum is named, on B3LYP-D4's structures, which a learned potential proposed, and with B3LYP-D4's vibrations. Any CCSD(T) is Psi4 1.11's DLPNO, with MP2's correction to the basis limit and ωB97M-V's solvation. The separate reactants are the cluster alone, and the etchant with its waters, each at 1 mol/L but for water, which is pure. Every method's barrier is along the path whose top is the lowest found by ωB97M-V, though it may start from a minimum beside that path, and every method's highest free energy is on that same path, which needn't be the lowest by the other methods. These calculations missed their check against measurements. ωB97M-V's barriers are 13 kJ/mol (17%) off on average for molecules in water, and order 49 of 53 clearly different pairs rightly, but its differences are about as far off as the measured ones are large. Against films' etch rates it's 27 kJ/mol (30%) off for Si, Ge and their compounds, and 44 (54%) too low for metals' oxides. It orders only 24 of 35 clear pairs of films rightly, and wrongly makes nitride faster than silica in dilute HF, and Ge slower than Si in H₂O₂.", "In our oxidations by peroxides, ωB97M-V is on average 14 kJ/mol (about 12% of the barrier) above CCSD(T) at 100 highest saddles whose O–O is over 1.7 Å, by up to 49, but on average level with it at 292 shorter ones. So a barrier with a long O–O is probably too high, and its choice between two mechanisms with unlike O–O lengths is unreliable.", "The products' complex is the lowest oxidised form that was found, which may lie further steps beyond the last saddle.", "The etchant's parts start together, and the cost of bringing them together from a dilute bath is left out."], "members": [{"member": "SiH₂–Si on an edge of a ten-atom cage cut from silicon and capped with H, as on a (100) face", "ωB97M-V": 120.8, "PBE0-D3(BJ)": 111.0, "LC-ωPBE-D3(BJ)": 142.2, "ωB97M-V in C-PCM": 133.3}, {"member": "SiH(OH)–Si on an edge of a ten-atom cage cut from silicon and capped with H, as on a (100) face", "ωB97M-V": 72.4, "PBE0-D3(BJ)": 70.9, "LC-ωPBE-D3(BJ)": 84.7, "ωB97M-V in C-PCM": 86.2}, {"member": "SiHF–Si on an edge of a ten-atom cage cut from silicon and capped with H, as on a (100) face", "ωB97M-V": 71.7, "PBE0-D3(BJ)": 65.6, "r²SCAN-D4": 41.4, "LC-ωPBE-D3(BJ)": 89.4, "ωB97M-V in C-PCM": 84.0}, {"member": "Si(OH)F–Si on an edge of a ten-atom cage cut from silicon and capped with H, as on a (100) face", "ωB97M-V": 61.1, "PBE0-D3(BJ)": 51.5, "r²SCAN-D4": 36.6, "LC-ωPBE-D3(BJ)": 76.2, "ωB97M-V in C-PCM": 66.9}, {"member": "SiF₂–Si on an edge of a ten-atom cage cut from silicon and capped with H, as on a (100) face", "ωB97M-V": 57.8, "PBE0-D3(BJ)": 49.1, "r²SCAN-D4": 36.1, "LC-ωPBE-D3(BJ)": 72.3, "ωB97M-V in C-PCM": 70.2}]}]}